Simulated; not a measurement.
{"formula": "La8Sn5S", "space_group": "I-4", "property": "plasma frequency and Fermi velocity", "method": {"name": "r²SCAN", "program": "The DFT code and BoltzTraP2 26.3.1", "known_error": "In our tests on 28 metals, its plasma frequencies missed the measured ones by 13% in the median and were mostly too high, most of all in the magnets Fe and FeSn, at 1.7 and 2.6 times the measured."}, "notes": ["BoltzTraP2 interpolated the bands from 186 irreducible k-points. The sums over the Fermi surface are at 300 K, without spin–orbit coupling. The plasma frequency is Drude's, unscreened. All electrons are taken to have one mean free path λ, which isn't calculated. Correlations that make electrons heavier are left out.", "These are the figures of the magnetic order that is given, and can change much with that order."], "caution": "The crystal's structure or ground state is in some doubt; see the notes after the results.", "values": {"plasma_frequency_eV": 1.41, "rms_fermi_velocity_1e5_m_per_s": 2.03, "resistivity_times_mean_free_path_1e-16_ohm_m2": 53.5, "lowest_plasma_frequency_eV": 1.19, "highest_plasma_frequency_eV": 1.51, "resistivity_times_mean_free_path_along_best_axis_1e-16_ohm_m2": 47.7, "resistivity_times_mean_free_path_along_worst_axis_1e-16_ohm_m2": 70.5, "spin_polarisation_of_current_percent": 67}, "structure": {"cell": {"a": 9.649, "c": 9.823}, "sites": [["La", "8g", 0.073, 0.3191, 0.94], ["La", "8g", 0.0689, 0.1952, 0.3003], ["Sn", "2a", 0, 0, 0], ["Sn", "8g", 0.1226, 0.2475, 0.623], ["S", "2c", 0, 0.5, 0.25]], "relaxed_in": "r²SCAN", "starting_structure": "a guess, made by putting other elements into a known structure and scaling its cell"}, "ground_state": {"method": "r²SCAN", "program": "dft", "energy_above_hull_meV_per_atom": 81, "magnetic_order": "ferromagnetic", "kind_of_order_is_decided_in_this_method": false}, "notes_on_the_results": {"notes": ["The plasma frequency is 1.51 eV in the ab plane and 1.19 along c, with a root mean square of 1.41.", "The resistivity times λ is 47.7 × 10⁻¹⁶ Ω m² in the ab plane and 70.5 along c, with a harmonic mean of 53.5.", "The mean plasma frequency is 1.29 eV for the majority spin and 0.57 eV for the minority spin, which add in squares. In these sums the two spins have 0.47 and 0.14 states per eV and atom, with root-mean-square velocities of 2.11 and 1.71 × 10⁵ m/s. With one relaxation time, the current's spin polarisation is 67%, in favour of the majority spin.", "The remaining notes are on the crystal's structure and ground state.", "The magnetic order is undecided, since the lowest states are too close to rank with confidence. DFT often gives a metal weak moments that the real one lacks, so this one's may not be real."]}, "run_times": {"this_property": ["r²SCAN single point with band energies, 5 runs (14 atoms, 192 k-points, spin-polarised): from 69 s (bands at 32 k-points) to 5.3 min (bands at 320 k-points) on 16 vCPUs (AMD EPYC), summing to 15 min.", "BoltzTraP2, band interpolation and Boltzmann transport, 3 runs (14 atoms, 17 bands): from 3 s (32 irreducible k-points) to 4 s (186 irreducible k-points) on 4 vCPUs (AMD EPYC), summing to 10 s.", "Together these used 4.1 vCPU-hours."]}}